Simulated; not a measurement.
{"formula": "SrCaAs2O7", "space_group": "P-1", "property": "infrared spectrum", "method": {"name": "r²SCAN, from the harmonic vibrations at Γ and the Born charges", "program": "dft", "known_error": "In our tests of r²SCAN on 200 measured infrared and Raman lines of 41 crystals, half of the frequencies were within 1.6% and nine in ten within 7%, soft ones worst, but no intensity was compared with a measurement."}, "notes": ["By symmetry, the optical modes are 33Ag, seen in Raman spectra alone; and 30Au, seen in infrared spectra alone.", "Only a few kinds of bond are examined in naming a mode's motion, so it may also stretch others.", "The lines are at their harmonic, transverse frequencies. Stability away from Γ wasn't calculated. Intensities are areas, averaged over directions and for a mole of the formula as it's written. A relative one has the largest as 100, and is null where symmetry forbids the line. Only the main shares of the kinetic energy are given.", "The remaining notes are on the crystal's structure and ground state.", "The gap in r²SCAN is typically 20 to 30% too narrow, by our tests."], "caution": "Some of these results are doubtful; see the notes after them.", "structure": {"cell": {"a": 5.889, "b": 7.173, "c": 7.551, "alpha": 101.58, "beta": 90.12, "gamma": 98.6}, "sites": [["Sr", "2i", 0.1839, 0.2727, 0.4383], ["Ca", "2i", 0.186, 0.1734, 0.9], ["As", "2i", 0.2939, 0.6725, 0.8793], ["As", "2i", 0.3156, 0.7773, 0.3204], ["O", "2i", 0.0965, 0.82, 0.8732], ["O", "2i", 0.1081, 0.9141, 0.3217], ["O", "2i", 0.212, 0.4489, 0.7672], ["O", "2i", 0.2567, 0.6302, 0.4643], ["O", "2i", 0.292, 0.6241, 0.1018], ["O", "2i", 0.4147, 0.1096, 0.6584], ["O", "2i", 0.4385, 0.2263, 0.1494]], "relaxed_in": "r²SCAN", "starting_structure": "a guess, made by putting other elements into another crystal's structure, and relaxing or resizing it with learned potentials"}, "values": {"infrared_active_lines": 30, "strongest_line_cm-1": 750, "its_intensity_km_per_mol": 723, "total_intensity_km_per_mol": 5727, "highest_polar_longitudinal_frequency_cm-1": 954, "lines": [{"frequency_cm-1": 60, "symmetry": "Ag", "relative_intensity": null, "raman_active": true, "kinetic_energy": "Sr 61%, O 19%, As 17%"}, {"frequency_cm-1": 69, "symmetry": "Au", "relative_intensity": 9, "raman_active": false, "kinetic_energy": "Sr 55%, O 24%"}, {"frequency_cm-1": 74, "symmetry": "Ag", "relative_intensity": null, "raman_active": true, "kinetic_energy": "As 35%, O 28%, Sr 21%"}, {"frequency_cm-1": 92, "symmetry": "Ag", "relative_intensity": null, "raman_active": true, "kinetic_energy": "As 33%, Sr 29%, O 28%"}, {"frequency_cm-1": 96, "symmetry": "Au", "relative_intensity": 6, "raman_active": false, "kinetic_energy": "Sr 36%, O 23%, Ca 21%"}, {"frequency_cm-1": 105, "symmetry": "Ag", "relative_intensity": null, "raman_active": true, "kinetic_energy": "O 41%, Sr 36%, Ca 17%"}, {"frequency_cm-1": 110, "symmetry": "Au", "relative_intensity": 12, "raman_active": false, "kinetic_energy": "O 74%, Ca 17%", "motion": "bends As₂O₇ groups"}, {"frequency_cm-1": 112, "symmetry": "Ag", "relative_intensity": null, "raman_active": true, "kinetic_energy": "As 47%, O 33%, Sr 16%", "motion": "shifts As₂O₇ groups"}, {"frequency_cm-1": 119, "symmetry": "Ag", "relative_intensity": null, "raman_active": true, "kinetic_energy": "Sr 46%, O 29%, As 24%"}, {"frequency_cm-1": 123, "symmetry": "Ag", "relative_intensity": null, "raman_active": true, "kinetic_energy": "O 41%, As 34%, Ca 19%"}, {"frequency_cm-1": 124, "symmetry": "Au", "relative_intensity": 3, "raman_active": false, "kinetic_energy": "O 56%, As 18%"}, {"frequency_cm-1": 138, "symmetry": "Ag", "relative_intensity": null, "raman_active": true, "kinetic_energy": "O 66%"}, {"frequency_cm-1": 146, "symmetry": "Au", "relative_intensity": 19, "raman_active": false, "kinetic_energy": "Sr 50%, O 28%"}, {"frequency_cm-1": 153, "symmetry": "Ag", "relative_intensity": null, "raman_active": true, "kinetic_energy": "O 59%, As 27%", "motion": "turns As₂O₇ groups"}, {"frequency_cm-1": 156, "symmetry": "Au", "relative_intensity": 4, "raman_active": false, "kinetic_energy": "O 78%"}, {"frequency_cm-1": 167, "symmetry": "Ag", "relative_intensity": null, "raman_active": true, "kinetic_energy": "O 55%, As 28%", "motion": "bends As₂O₇ groups"}, {"frequency_cm-1": 167, "symmetry": "Au", "relative_intensity": 2, "raman_active": false, "kinetic_energy": "O 54%, As 39%", "motion": "bends As₂O₇ groups"}, {"frequency_cm-1": 176, "symmetry": "Au", "relative_intensity": 18, "raman_active": false, "kinetic_energy": "Sr 41%, O 29%, As 21%"}, {"frequency_cm-1": 181, "symmetry": "Ag", "relative_intensity": null, "raman_active": true, "kinetic_energy": "Ca 34%, O 33%, Sr 18%"}, {"frequency_cm-1": 189, "symmetry": "Au", "relative_intensity": 8, "raman_active": false, "kinetic_energy": "O 52%, As 33%"}, {"frequency_cm-1": 195, "symmetry": "Ag", "relative_intensity": null, "raman_active": true, "kinetic_energy": "O 51%, As 17%, Sr 16%"}, {"frequency_cm-1": 208, "symmetry": "Au", "relative_intensity": 24, "raman_active": false, "kinetic_energy": "Ca 42%, O 37%, As 20%"}, {"frequency_cm-1": 214, "symmetry": "Ag", "relative_intensity": null, "raman_active": true, "kinetic_energy": "O 44%, As 28%, Ca 16%"}, {"frequency_cm-1": 236, "symmetry": "Au", "relative_intensity": 2, "raman_active": false, "kinetic_energy": "Ca 55%, O 24%"}, {"frequency_cm-1": 246, "symmetry": "Ag", "relative_intensity": null, "raman_active": true, "kinetic_energy": "Ca 65%, O 24%"}, {"frequency_cm-1": 266, "symmetry": "Ag", "relative_intensity": null, "raman_active": true, "kinetic_energy": "O 75%", "motion": "bends As₂O₇ groups"}, {"frequency_cm-1": 267, "symmetry": "Au", "relative_intensity": 23, "raman_active": false, "kinetic_energy": "O 70%, Ca 19%", "motion": "bends As₂O₇ groups"}, {"frequency_cm-1": 276, "symmetry": "Ag", "relative_intensity": null, "raman_active": true, "kinetic_energy": "O 66%, Ca 26%", "motion": "bends As₂O₇ groups"}, {"frequency_cm-1": 277, "symmetry": "Au", "relative_intensity": 26, "raman_active": false, "kinetic_energy": "O 65%, Ca 20%", "motion": "bends As₂O₇ groups"}, {"frequency_cm-1": 309, "symmetry": "Au", "relative_intensity": 3, "raman_active": false, "kinetic_energy": "O 91%", "motion": "bends As₂O₇ groups"}, {"frequency_cm-1": 310, "symmetry": "Ag", "relative_intensity": null, "raman_active": true, "kinetic_energy": "O 85%", "motion": "bends As₂O₇ groups"}, {"frequency_cm-1": 329, "symmetry": "Au", "relative_intensity": 5, "raman_active": false, "kinetic_energy": "O 86%", "motion": "bends As₂O₇ groups"}, {"frequency_cm-1": 332, "symmetry": "Ag", "relative_intensity": null, "raman_active": true, "kinetic_energy": "O 74%, As 23%", "motion": "bends As₂O₇ groups"}, {"frequency_cm-1": 343, "symmetry": "Au", "relative_intensity": 3, "raman_active": false, "kinetic_energy": "O 66%, As 24%", "motion": "bends As₂O₇ groups"}, {"frequency_cm-1": 345, "symmetry": "Ag", "relative_intensity": null, "raman_active": true, "kinetic_energy": "O 81%", "motion": "bends As₂O₇ groups"}, {"frequency_cm-1": 362, "symmetry": "Au", "relative_intensity": 23, "raman_active": false, "kinetic_energy": "O 84%", "motion": "bends As₂O₇ groups"}, {"frequency_cm-1": 368, "symmetry": "Ag", "relative_intensity": null, "raman_active": true, "kinetic_energy": "O 79%, As 19%", "motion": "bends As₂O₇ groups"}, {"frequency_cm-1": 372, "symmetry": "Au", "relative_intensity": 31, "raman_active": false, "kinetic_energy": "O 75%, As 17%", "motion": "bends As₂O₇ groups"}, {"frequency_cm-1": 377, "symmetry": "Ag", "relative_intensity": null, "raman_active": true, "kinetic_energy": "O 81%", "motion": "bends As₂O₇ groups"}, {"frequency_cm-1": 384, "symmetry": "Ag", "relative_intensity": null, "raman_active": true, "kinetic_energy": "O 88%", "motion": "bends As₂O₇ groups"}, {"frequency_cm-1": 384, "symmetry": "Au", "relative_intensity": 14, "raman_active": false, "kinetic_energy": "O 84%, As 16%", "motion": "bends As₂O₇ groups"}, {"frequency_cm-1": 390, "symmetry": "Au", "relative_intensity": 59, "raman_active": false, "kinetic_energy": "O 75%, As 17%", "motion": "bends As₂O₇ groups"}, {"frequency_cm-1": 416, "symmetry": "Ag", "relative_intensity": null, "raman_active": true, "kinetic_energy": "O 79%", "motion": "bends As₂O₇ groups"}, {"frequency_cm-1": 419, "symmetry": "Ag", "relative_intensity": null, "raman_active": true, "kinetic_energy": "O 80%, As 17%", "motion": "bends As₂O₇ groups"}, {"frequency_cm-1": 420, "symmetry": "Au", "relative_intensity": 65, "raman_active": false, "kinetic_energy": "O 83%", "motion": "bends As₂O₇ groups"}, {"frequency_cm-1": 452, "symmetry": "Au", "relative_intensity": 5, "raman_active": false, "kinetic_energy": "O 84%", "motion": "bends As₂O₇ groups"}, {"frequency_cm-1": 480, "symmetry": "Ag", "relative_intensity": null, "raman_active": true, "kinetic_energy": "O 90%", "motion": "bends As₂O₇ groups"}, {"frequency_cm-1": 506, "symmetry": "Au", "relative_intensity": 26, "raman_active": false, "kinetic_energy": "O 72%, As 27%", "motion": "stretches As–O symmetrically"}, {"frequency_cm-1": 531, "symmetry": "Ag", "relative_intensity": null, "raman_active": true, "kinetic_energy": "O 71%, As 28%", "motion": "stretches As–O symmetrically"}, {"frequency_cm-1": 743, "symmetry": "Ag", "relative_intensity": null, "raman_active": true, "kinetic_energy": "O 92%", "motion": "stretches As–O antisymmetrically"}, {"frequency_cm-1": 750, "symmetry": "Au", "relative_intensity": 100, "raman_active": false, "kinetic_energy": "O 92%", "motion": "stretches As–O antisymmetrically"}, {"frequency_cm-1": 803, "symmetry": "Au", "relative_intensity": 86, "raman_active": false, "kinetic_energy": "O 84%, As 16%", "motion": "stretches As–O antisymmetrically"}, {"frequency_cm-1": 812, "symmetry": "Ag", "relative_intensity": null, "raman_active": true, "kinetic_energy": "O 84%, As 16%", "motion": "stretches As–O antisymmetrically"}, {"frequency_cm-1": 843, "symmetry": "Au", "relative_intensity": 54, "raman_active": false, "kinetic_energy": "O 86%", "motion": "stretches As–O"}, {"frequency_cm-1": 850, "symmetry": "Ag", "relative_intensity": null, "raman_active": true, "kinetic_energy": "O 87%", "motion": "stretches As–O"}, {"frequency_cm-1": 856, "symmetry": "Au", "relative_intensity": 12, "raman_active": false, "kinetic_energy": "O 87%", "motion": "stretches As–O"}, {"frequency_cm-1": 859, "symmetry": "Ag", "relative_intensity": null, "raman_active": true, "kinetic_energy": "O 85%, As 15%", "motion": "stretches As–O"}, {"frequency_cm-1": 861, "symmetry": "Ag", "relative_intensity": null, "raman_active": true, "kinetic_energy": "O 88%", "motion": "stretches As–O"}, {"frequency_cm-1": 867, "symmetry": "Au", "relative_intensity": 35, "raman_active": false, "kinetic_energy": "O 90%", "motion": "stretches As–O"}, {"frequency_cm-1": 879, "symmetry": "Au", "relative_intensity": 48, "raman_active": false, "kinetic_energy": "O 81%, As 19%", "motion": "stretches As–O antisymmetrically"}, {"frequency_cm-1": 889, "symmetry": "Ag", "relative_intensity": null, "raman_active": true, "kinetic_energy": "O 81%, As 19%", "motion": "stretches As–O antisymmetrically"}, {"frequency_cm-1": 901, "symmetry": "Ag", "relative_intensity": null, "raman_active": true, "kinetic_energy": "O 82%, As 18%", "motion": "stretches As–O antisymmetrically"}, {"frequency_cm-1": 907, "symmetry": "Au", "relative_intensity": 67, "raman_active": false, "kinetic_energy": "O 82%, As 18%", "motion": "stretches As–O antisymmetrically"}]}, "ground_state": {"method": "r²SCAN", "program": "dft", "energy_above_hull_meV_per_atom": 0, "magnetic_order": "none"}, "notes_on_the_results": {"notes": ["The second strongest line, at 803 cm⁻¹, is 86% as strong as the strongest, so a small error could make them change places.", "The Born charges, as means over directions and each element's atoms, are 2.64 for Sr, 2.46 for Ca, 3.43 for As and −1.71 for O. A line's dipole needn't follow from the mean Born charges, since their principal values run from −3.20 to −1.10 for O."]}, "run_times": {"this_property": ["r²SCAN DFPT Γ-point phonons, permittivity and Born charges with their ground state (22 atoms, 36 k-points, further k-points of its own for the field's response): 57 s on 16 vCPUs (AMD EPYC)."]}}